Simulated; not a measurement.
{"formula": "Fr5PdO2Se", "space_group": "P4/mmm", "property": "relaxed structure and formation energy", "method": {"name": "r²SCAN+rVV10", "program": "our DFT code", "known_error": "On compounds with a large volume per atom in our tests, it missed measured formation enthalpies by 0.06 eV per atom and volumes by 1.7% on average."}, "notes": ["A learned potential took the relaxation's first steps, and DFT finished it. No distortion of lower symmetry was looked for, except any that an order of spins or orbitals brings, so the crystal may be unstable against one.", "The values with spin–orbit coupling rest on a further run, with no atom moved and the spins started along c. All the others leave it out. In our tests on six compounds, our DFT code and VASP differed by 0.01 eV per atom on average in the coupling's effect on the formation energy.", "The hull is built from a list of measured and predicted phases of these elements, in the same method. Most of those were relaxed by a learned potential and then loosely by DFT, which in a few left the potential's cell as it was.", "The states at the Fermi level are averaged over about 0.1 eV.", "A label such as Fr1 counts that element's sites, in the structure's order.", "Our list of phases has no other structure of this formula, so none was compared.", "Nearly all the compounds of Fr from which the hull is built are copies of like elements' compounds, so a missing competing phase is likelier than usual.", "Francium has no stable isotope, so this crystal is radioactive.", "r²SCAN+rVV10 can give a metal moments that are too large, or that the real one lacks, and can choose the wrong order."], "caution": "Some of these results are doubtful; see the notes after them.", "structure": {"cell": {"a": 5.923, "c": 9.821}, "sites": [["Fr", "1a", 0, 0, 0], ["Fr", "4i", 0, 0.5, 0.2657], ["Pd", "1b", 0, 0, 0.5], ["O", "2g", 0, 0, 0.3032], ["Se", "1c", 0.5, 0.5, 0]], "relaxed_in": "r²SCAN+rVV10", "before_relaxation": {"source": "a guess, made by putting other elements into another crystal's structure, with its cell estimated from like compounds, by learned potentials and a fit to DFT's volumes", "space_group": "P4/mmm", "cell": {"a": 5.996, "c": 9.915}, "sites": [["Fr", "1a", 0, 0, 0], ["Fr", "4i", 0, 0.5, 0.2642], ["Pd", "1b", 0, 0, 0.5], ["O", "2g", 0, 0, 0.2999], ["Se", "1c", 0.5, 0.5, 0]]}}, "values": {"formation_energy_eV_per_atom": -1.049, "energy_above_hull_meV_per_atom": 49, "band_gap_eV": 0.0, "states_at_fermi_level_per_eV_per_atom": 0.39, "unenhanced_sommerfeld_coefficient_mJ_per_K2_per_mol_of_atoms": 0.93, "density_g_per_cm3": 6.42, "volume_Å3_per_atom": 38.28, "magnetic_order": "ferromagnetic", "kind_of_order_is_decided_in_this_method": false, "net_moment_μB_per_formula_unit": 1.0, "formation_energy_with_spin_orbit_eV_per_atom": -1.06, "band_gap_with_spin_orbit_eV": 0.0, "states_at_fermi_level_with_spin_orbit_per_eV_per_atom": 0.39, "dimensions_of_bonding": 3, "is_polar": false, "nearest_neighbours_Å": {"Pd–O": 1.93, "Fr–O": 2.98, "Fr–Se": 3.95}, "neighbours": {"Fr1": "2 O at 2.98 Å (180° apart), 8 Fr at 3.95 Å and 4 Se at 4.19 Å [FrO₂Se₄ octahedron, uneven bonds]", "Fr2": "2 O at 2.98 Å (166° apart), 2 Pd at 3.75 Å, 2 Fr at 3.95 Å and 2 Se at 3.95 Å", "Pd": "2 O at 1.93 Å (180° apart)", "O": "1 Pd at 1.93 Å and 5 Fr at 2.98 Å [OPdFr₅ octahedron, angles 83 to 97°]", "Se": "12 Fr (8 at 3.95 and 4 at 4.19 Å) [SeFr₁₂ cuboctahedron]"}, "lowest_mixture_of_other_formulas": [{"formula": "Fr6OSe2", "space_group": "P2_1/c", "share_of_atoms": 0.5, "formation_energy_eV_per_atom": -1.212, "structure_is_by_analogy": true}, {"formula": "Fr2O", "space_group": "R-3m", "share_of_atoms": 0.233, "formation_energy_eV_per_atom": -1.147, "structure_is_by_analogy": true}, {"formula": "Fr3Pd2O4", "space_group": "Cmcm", "share_of_atoms": 0.2, "formation_energy_eV_per_atom": -1.124, "structure_is_by_analogy": true}, {"formula": "Pd", "share_of_atoms": 0.067}], "energy_above_that_mixture_meV_per_atom": 49}, "notes_on_the_results": {"notes": ["The formation energy is relative to bcc Fr (a calculated form, as the solid has never been made), fcc Pd (ferromagnetic in r²SCAN+rVV10, unlike the real metal; the moments lower that metal by about 10 meV per Pd atom), O₂ molecules and trigonal Se.", "The relaxed crystal is itself among the listed phases, one built by analogy with a form of Cs₅PdO₂Se.", "The magnetic order is undecided, since the lowest states are too close to rank with confidence."]}, "run_times": {"relaxation_and_ground_state": ["The learned potential PET-MAD, first guess at the structure, which DFT may not use (9 atoms): 12 s on 4 vCPUs (AMD EPYC).", "Our DFT code, r²SCAN+rVV10 single point, 7 runs (9 atoms): from 45 s (100 k-points, light settings) to 98 s (150 k-points, spin-polarised, light settings) on 4 vCPUs (Intel Xeon), summing to 9.8 min.", "Our DFT code, r²SCAN+rVV10 single point, 7 runs (spin-polarised, light settings): from 33 s (18 atoms, 75 k-points) to 3.2 min (36 atoms, 36 k-points) on 16 vCPUs (Intel Xeon), summing to 12 min.", "Our DFT code, r²SCAN+rVV10 relaxation, 4 runs (spin-polarised): from 96 s (9 atoms, 294 k-points, 2 steps) to 2.9 min (9 atoms, 128 k-points, 6 steps) on 16 vCPUs (Intel Xeon), summing to 8.9 min.", "Our DFT code, r²SCAN+rVV10 single point with band energies, 2 runs (9 atoms, 288 k-points, spin-polarised): 67 s (bands at 12 k-points) and 73 s (bands at 88 k-points) on 16 vCPUs (Intel Xeon).", "Our DFT code, r²SCAN+rVV10 single point with density of states (9 atoms, 75 k-points, 600-point k-mesh for the density of states, spin-polarised): 36 s on 16 vCPUs (Intel Xeon).", "Our DFT code, r²SCAN+rVV10+SOC single point with density of states (9 atoms, 75 k-points, 600-point k-mesh for the density of states): 5.7 min on 16 vCPUs (Intel Xeon).", "Together these used 8.5 vCPU-hours."]}}